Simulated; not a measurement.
{"material": "P4/nmm PaAs₂(001) on P-4m2 AlInAs₂(100) [zincblende (110)]", "family": "metals on semiconductors and insulators", "design": {"substrate": "AlInAs2", "film": "PaAs2", "fit": 1}, "method": "One abrupt interface between two stoichiometric slabs in vacuum, at 0 K, with the film strained to the substrate. Indices are on the axes of each space group's standard setting. Each crystal was relaxed beforehand in r²SCAN+rVV10 in VASP. The learned potential PET-MAD ranked its faces and endings, and with D3 chose the arrangement, and but for magnetic metals and some other magnets set the film's thinning and inner displacements and each slab's far face, which DFT holds as they are. r²SCAN+rVV10 in our DFT code (PAW, 480 eV, dipole correction) relaxed up to 6 Å on each side of the interface, and the same atoms of each slab alone, for up to three pairs of endings. The values are those of the pair with the highest work of separation less the cost of its two cuts, which is the potential's less what the bare slabs gain in DFT. Band edges are those of the unstrained bulk crystals in HSE06, plus any spin–orbit shift from r²SCAN in VASP, lined up by the atoms' potentials in each slab's middle, and followed to the interface along any field there.", "check_against_measurements": {"summary": "The barriers were compared with published measurements on 249 pairs, whatever face was measured and with a pair's two barriers related by its measured gap, and were 0.45 eV off for electrons and 0.53 for holes (root mean square), with the largest misses on wide gaps. Their differences between two substrates under one metal beat predicting none, though for electrons only narrowly without the gaps of over 5 eV, but those between two metals on one substrate didn't: they were 0.44 eV off against 0.38, though 70% of those measured at 0.2 eV or more had the right sign. The works were compared with those of 62 pairs, mostly from liquid drops on ceramics or glass and then raised by 28% (the median by which the solid metals' calculated surface energies exceed their liquids' measured surface tensions), and were 0.76 J/m² too high on average, most of all on nitrides, SiC and diamond, and their differences were worse than predicting none (1.04 against 0.54 J/m²). The dipole is unchecked. Where two metals' barriers were calculated to differ by 0.65 eV or more, the measured difference was typically a third of that, so a ranking of metals is the calculation's, and may not hold in real contacts. The 25 electron barriers that were calculated at 0.6 eV or less, with 1.5 eV or more for holes, were 0.5 eV too low on average. About a fifth of the library was added after this comparison: most of its magnets, ordered alloys and semimetals, every crystal of over 24 atoms, and those with Pr, Nd or a noble gas. Eleven electron barriers with those metals, seven of them Cr's, were then 0.77 eV off, or 0.43 without Cr on BN, which was 2.2 eV too low. Three more were stopped unfinished.", "properties": {"electron barrier": {"bar": "missed, with an error in a change of substrate of 0.63 eV, against a bar of 0.40 and 1.31 for predicting no change", "least_change_taken_as_resolved": "0.65 eV"}, "hole barrier": {"bar": "missed, with an error in a change of substrate of 0.80 eV, against a bar of 0.40 and 1.71 for predicting no change", "least_change_taken_as_resolved": "0.8 eV"}}, "failed": {"a barrier's change between two metals on one substrate": "an error of 0.44 eV, against a bar of 0.40 and 0.38 for predicting no change", "work of separation": "an error in a change of 1.04 J/m², against a bar of 0.45 and 0.54 for predicting no change"}}, "known_limit": "Against measurements of liquid metals on crystals with a gap, this method's works of separation did worse than predicting no change. They are those of ideal, clean faces, and can be many times the measured ones, above all on diamond, SiC and nitrides.", "warnings": ["Under this face, AlInAs₂'s ordered cell has planes with unlike shares of In and Al, where a random alloy's are alike. So its bare levels and the values belong to this ordering and ending, and needn't be the alloy's.", "AlInAs₂ is a small ordered cell, which stands for a crystal whose mixed atoms are usually disordered. Its gap and band edges may differ from a random one's by a few tenths of an eV.", "Nothing tests how far the two crystals would react in time, or whether this interface could be grown. Other faces, endings or oxygen contents can give very different values."], "substrate": {"formula": "AlInAs2", "space_group": "P-4m2", "lattice_lengths_A": [4.14, 4.14, 5.898], "face": "(100)", "cells_in_the_ending": 1, "outer_planes_before_relaxing": "AlAs, InAs at 2.1 Å", "on_the_relaxed_bare_face": "each element's outermost atom lies at a depth of 0.0 Å for As, 0.8 Å for Al and 2.2 Å for In", "hse06_gap_eV": 1.4, "r2scan_rvv10_gap_without_spin_orbit_coupling_eV": 1.22, "spin_orbit_coupling_included": true, "bare_ionisation_energy_eV": 5.45, "bare_electron_affinity_eV": 4.05}, "film": {"formula": "PaAs2", "space_group": "P4/nmm", "lattice_lengths_A": [3.998, 3.998, 8.139], "face": "(001)", "cells_in_the_ending": 1, "outer_planes_before_relaxing": "As, Pa at 0.7 Å, As₂ at 2.9 Å", "on_the_relaxed_bare_face": "each element's outermost atom lies at a depth of 0.0 Å for As and 0.8 Å for Pa", "note": "The lattice lengths are the unstrained crystal's, and the bare levels the strained film's.", "bare_work_function_eV": 4.65}, "fit": "3 cells of PaAs₂(001) on 2 of AlInAs₂(100), with [100] along [010], in 48.8 Å² and 84 atoms; the film is strained by +3.5% and −1.6% in the plane and −0.4% along its normal", "values": {"electron_barrier_eV": 0.69, "hole_barrier_eV": 0.71, "work_of_separation_J_per_m2": 1.11, "shortest_distance_across_A": 2.49, "interface_dipole_eV": -0.09}, "standard_errors": {}, "definitions": {"electron_barrier_eV": "The substrate's conduction edge less the Fermi level.", "hole_barrier_eV": "The Fermi level less the substrate's valence edge.", "work_of_separation_J_per_m2": "The energy to part the interface into two relaxed slabs, with the film still strained.", "shortest_distance_across_A": "The shortest distance between an atom of the substrate and one of the film.", "interface_dipole_eV": "How far joining raises the film's levels against the substrate's, from where a common vacuum level puts them."}, "search": ["the learned potential PET-MAD, with D3's dispersion, relaxed 32 placings of 2 pairs of endings, and has a work of separation of 1.22 J/m² for this one", "AlInAs₂ ends, before relaxing and in one cell of its face, in AlAs, InAs at 2.1 Å", "PaAs₂ ends, before relaxing and in one cell of its face, in As, Pa at 0.7 Å, As₂ at 2.9 Å", "AlInAs₂'s indices are on its ordered cell's axes, and its (100) is the (110) face of its parent zincblende"], "other_endings": ["in the same DFT with AlInAs₂ ending in InAs, AlAs at 2.1 Å, which ranks 0.15 J/m² behind: electron barrier 0.66 eV, hole barrier 0.74 eV, dipole +0.08 eV and work of separation 0.97 J/m², with a bare ionisation energy of 5.31 eV for AlInAs₂ and As–In nearest across (its joined cell's furthest atom, of In, moved 0.40 Å)"], "bonding": "shortest distance across 2.49 Å (As–Al, the film's atom first); contacts within 1.17 times their covalent radii and 0.7 Å of both atoms' shortest: As–Al 4.1 per nm² at 2.49–2.53 Å, Pa–As 4.1 per nm² at 2.93–2.99 Å", "structure": {"cell_A": [[4.14, 0.0, 0.0], [0.0, 11.796, 0.0], [0.0, 0.0, 53.76]], "symbols": "In As Al As In As Al As In As Al As In As Al As In As Al As In As Al As In As Al As In As Al As In As Al As In As Al As In As Al As In As Al As As Pa As As Pa As As Pa As As Pa As As Pa As As Pa As As Pa As As Pa As As Pa As As Pa As As Pa As As Pa As", "substrate_atoms": 48, "positions_from_the_learned_potential_A": [[4.14, 11.36, 7.94], [2.07, 4.08, 7.28], [2.07, 2.95, 9.47], [0.0, 1.6, 9.53], [0.0, 11.78, 11.63], [2.07, 4.27, 11.59], [2.07, 2.95, 13.67], [0.0, 1.6, 13.67], [0.0, 0.0, 15.74], [2.07, 4.3, 15.74], [2.07, 2.95, 17.81], [0.0, 1.6, 17.81], [0.0, 0.0, 19.88], [2.07, 4.3, 19.88], [2.07, 2.95, 21.95], [0.0, 1.6, 21.95], [0.0, 0.0, 24.02], [2.07, 4.3, 24.02], [2.06, 3.02, 26.12], [4.13, 1.68, 26.06], [4.13, 11.74, 27.98], [2.07, 4.3, 28.29], [2.07, 2.6, 30.09], [0.0, 1.28, 30.19], [4.14, 5.46, 7.94], [2.07, 9.97, 7.28], [2.07, 8.85, 9.47], [0.0, 7.5, 9.53], [0.0, 5.88, 11.63], [2.07, 10.16, 11.59], [2.07, 8.85, 13.67], [0.0, 7.5, 13.67], [0.0, 5.9, 15.74], [2.07, 10.2, 15.74], [2.07, 8.85, 17.81], [0.0, 7.5, 17.81], [0.0, 5.9, 19.88], [2.07, 10.2, 19.88], [2.07, 8.85, 21.95], [0.0, 7.5, 21.95], [0.0, 5.9, 24.02], [2.07, 10.2, 24.02], [2.07, 8.76, 26.02], [4.14, 7.42, 26.14], [4.14, 5.92, 28.33], [2.06, 10.2, 27.97], [2.06, 9.08, 30.11], [4.12, 7.7, 30.3], [4.12, 0.63, 46.48], [2.05, 10.46, 45.74], [2.06, 0.63, 43.52], [4.12, 10.45, 43.53], [4.13, 0.63, 41.26], [2.06, 10.46, 40.6], [4.13, 0.63, 38.33], [2.06, 10.46, 37.67], [2.0, 0.59, 35.35], [0.01, 10.45, 35.36], [4.1, 0.62, 33.07], [2.05, 10.42, 32.27], [4.12, 8.5, 46.48], [2.05, 6.53, 45.74], [2.06, 8.49, 43.52], [4.12, 6.52, 43.53], [4.13, 8.5, 41.26], [2.06, 6.53, 40.6], [4.13, 8.5, 38.33], [2.06, 6.53, 37.67], [2.04, 8.51, 35.39], [4.11, 6.59, 35.47], [4.12, 8.43, 33.09], [2.05, 6.47, 32.67], [4.12, 4.57, 46.48], [2.05, 2.6, 45.74], [2.06, 4.56, 43.52], [4.12, 2.59, 43.53], [4.13, 4.56, 41.26], [2.06, 2.6, 40.6], [4.13, 4.56, 38.33], [2.06, 2.6, 37.67], [2.07, 4.56, 35.48], [4.13, 2.53, 35.43], [4.13, 4.61, 33.32], [2.05, 2.74, 32.58]], "relaxed_positions_A": [[4.14, 11.36, 7.94], [2.07, 4.08, 7.28], [2.07, 2.95, 9.47], [0.0, 1.6, 9.53], [0.0, 11.78, 11.63], [2.07, 4.27, 11.59], [2.07, 2.95, 13.67], [0.0, 1.6, 13.67], [0.0, 0.0, 15.74], [2.07, 4.3, 15.74], [2.07, 2.95, 17.81], [0.0, 1.6, 17.81], [0.0, 0.0, 19.88], [2.07, 4.3, 19.88], [2.07, 2.95, 21.95], [0.0, 1.6, 21.95], [0.0, 0.0, 24.02], [2.07, 4.3, 24.02], [2.07, 3.02, 26.13], [4.14, 1.67, 26.06], [4.13, 11.73, 27.99], [2.06, 4.3, 28.29], [2.06, 2.58, 30.08], [-0.01, 1.27, 30.18], [4.14, 5.46, 7.94], [2.07, 9.97, 7.28], [2.07, 8.85, 9.47], [0.0, 7.5, 9.53], [0.0, 5.88, 11.63], [2.07, 10.16, 11.59], [2.07, 8.85, 13.67], [0.0, 7.5, 13.67], [0.0, 5.9, 15.74], [2.07, 10.2, 15.74], [2.07, 8.85, 17.81], [0.0, 7.5, 17.81], [0.0, 5.9, 19.88], [2.07, 10.2, 19.88], [2.07, 8.85, 21.95], [0.0, 7.5, 21.95], [0.0, 5.9, 24.02], [2.07, 10.2, 24.02], [2.07, 8.76, 26.03], [4.14, 7.41, 26.15], [4.13, 5.92, 28.34], [2.06, 10.19, 27.98], [2.06, 9.08, 30.14], [4.13, 7.72, 30.3], [4.12, 0.66, 46.5], [2.05, 10.49, 45.77], [2.06, 0.65, 43.54], [4.12, 10.48, 43.56], [4.13, 0.66, 41.29], [2.06, 10.49, 40.63], [4.13, 0.66, 38.36], [2.06, 10.49, 37.7], [2.06, 0.63, 35.38], [-0.01, 10.47, 35.4], [4.13, 0.65, 33.11], [2.06, 10.45, 32.26], [4.12, 8.52, 46.5], [2.05, 6.56, 45.77], [2.06, 8.52, 43.54], [4.12, 6.54, 43.56], [4.13, 8.52, 41.29], [2.06, 6.55, 40.63], [4.13, 8.52, 38.36], [2.06, 6.55, 37.7], [2.06, 8.55, 35.41], [4.13, 6.61, 35.51], [4.13, 8.45, 33.14], [2.06, 6.49, 32.65], [4.12, 4.59, 46.5], [2.05, 2.62, 45.77], [2.06, 4.59, 43.54], [4.12, 2.61, 43.56], [4.13, 4.59, 41.29], [2.06, 2.62, 40.63], [4.13, 4.59, 38.36], [2.06, 2.62, 37.7], [2.06, 4.58, 35.48], [4.13, 2.56, 35.45], [4.13, 4.65, 33.34], [2.06, 2.75, 32.57]], "largest_force_eV_per_A": 0.023}, "run_times": ["structure search with the learned potential PET-MAD and D3 (84 atoms): 117 s on 16 vCPUs (Intel Xeon).", "r²SCAN+rVV10 potentials and edges of a bulk crystal in our DFT code (4 atoms): 4 s on 16 vCPUs (AMD EPYC).", "HSE06 band edges of a bulk crystal in our DFT code (4 atoms): 7 s on 16 vCPUs (AMD EPYC).", "r²SCAN+rVV10 relaxation of a slab in our DFT code, 3 runs (36 to 84 atoms): 89 to 1,203 s each on 16 vCPUs (AMD EPYC).", "r²SCAN+rVV10 single point of a slab in our DFT code, 3 runs (36 to 84 atoms): 218 to 2,256 s each on 16 vCPUs (AMD EPYC, Intel Xeon).", "r²SCAN+rVV10 relaxation of a slab in our DFT code, 2 runs (48 atoms): 41 to 57 s each on 16 vCPUs (AMD EPYC, Intel Xeon).", "r²SCAN+rVV10 single point of a slab in our DFT code, 2 runs (48 atoms): 75 to 87 s each on 16 vCPUs (AMD EPYC)."]}